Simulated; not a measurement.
{"formula": "V15Al", "space_group": "Pm-3m", "property": "altermagnetism and spin splitting", "method": {"name": "r²SCAN", "program": "dft", "known_error": "Its classing of a given order agreed with a second analysis for all 137 antiferromagnets in our tests, so it is as sure as the calculated order and structure."}, "caution": "The crystal's structure or ground state is in some doubt; see the notes after the results.", "structure": {"cell": {"a": 6.005}, "sites": [["V", "1a", 0, 0, 0], ["V", "3c", 0, 0.5, 0.5], ["V", "3d", 0.5, 0, 0], ["V", "8g", 0.2435, 0.2435, 0.2435], ["Al", "1b", 0.5, 0.5, 0.5]], "relaxed_in": "r²SCAN", "starting_structure": "a guess, made by putting other elements into another crystal's structure, and relaxing or resizing it with learned potentials"}, "values": {"is_altermagnet": false, "largest_spin_moment_within_a_sphere_μB": 0.89}, "ground_state": {"method": "r²SCAN", "program": "dft", "energy_above_hull_meV_per_atom": 17, "magnetic_order": "antiferromagnetic", "kind_of_order_is_decided_in_this_method": false}, "notes_on_the_results": {"notes": ["In the calculated order, spins are opposed in 3/4 of the V2–V4 pairs at 2.62 Å and in half of the V4–V4 pairs at 2.92 Å. An element's sites are numbered as they come in the structure. The real crystal's pattern can be another.", "It isn't an altermagnet, since a translation takes one spin's atoms to the other's, which makes the two spins' bands the same at every k-point. None of the orders that were searched is one.", "The remaining notes are on the crystal's structure and ground state.", "The magnetic order is undecided, since the lowest states are too close to rank with confidence. DFT often gives a metal weak moments that the real one lacks, so this one's may not be real.", "In its magnetic order, a distortion strains the crystal by up to 0.8% and shifts atoms by up to 0.02 Å, which is averaged out in the structure that is given."]}}